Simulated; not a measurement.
{"material": "P4/mmm MnPd(001) on P4/nmm PrSF(001)", "family": "metals on semiconductors and insulators", "design": {"substrate": "PrSF", "film": "MnPd", "fit": 1}, "method": "One abrupt interface between two stoichiometric slabs in vacuum, at 0 K, with the film strained to the substrate. Indices are on the axes of each space group's standard setting. Each crystal was relaxed beforehand in r²SCAN+rVV10 in VASP. The learned potential PET-MAD ranked its faces and endings, and with D3 chose the arrangement, and but for magnetic metals and some other magnets set the film's thinning and inner displacements and each slab's far face, which DFT holds as they are. r²SCAN+rVV10 in our DFT code (PAW, 480 eV, dipole correction) relaxed up to 6 Å on each side of the interface, and the same atoms of each slab alone, for up to three pairs of endings. The values are those of the pair with the highest work of separation less the cost of its two cuts, which is the potential's less what the bare slabs gain in DFT. The potential has no spin, so for each of a magnet's other endings its best pair was relaxed in the same way, however far behind it ranked there. They're ranked against single points of the first search's leading pair on that build, whose relaxed bare substrate they use where they share it. In that ranking the cuts' costs are from the bare slabs' DFT energies. Any lead of under 0.4 J/m² then counts as a tie, as does one against a further pair that rests on the cost of a slab whose two faces are unlike. Band edges are those of the unstrained bulk crystals in HSE06, plus any spin–orbit shift, lined up by the atoms' potentials in each slab's middle, and followed to the interface along any field there. The spin–orbit shifts of PrSF are from r²SCAN in VASP.", "check_against_measurements": {"summary": "The barriers were compared with published measurements on 249 pairs, whatever face was measured and with a pair's two barriers related by its measured gap, and were 0.45 eV off for electrons and 0.53 for holes (root mean square), with the largest misses on wide gaps. Their differences between two substrates under one metal beat predicting none, though for electrons only narrowly without the gaps of over 5 eV, but those between two metals on one substrate didn't: they were 0.44 eV off against 0.38, though 70% of those measured at 0.2 eV or more had the right sign. The works were compared with those of 62 pairs, mostly from liquid drops on ceramics or glass and then raised by 28% (the median by which the solid metals' calculated surface energies exceed their liquids' measured surface tensions), and were 0.76 J/m² too high on average, most of all on nitrides, SiC and diamond, and their differences were worse than predicting none (1.04 against 0.54 J/m²). The dipole is unchecked. Where two metals' barriers were calculated to differ by 0.65 eV or more, the measured difference was typically a third of that, so a ranking of metals is the calculation's, and may not hold in real contacts. The 25 electron barriers that were calculated at 0.6 eV or less, with 1.5 eV or more for holes, were 0.5 eV too low on average. About a fifth of the library was added after this comparison: most of its magnets, ordered alloys and semimetals, every crystal of over 24 atoms, and those with Pr, Nd or a noble gas. Eleven electron barriers with those metals, seven of them Cr's, were then 0.77 eV off, or 0.43 without Cr on BN, which was 2.2 eV too low. Three more were stopped unfinished.", "properties": {"electron barrier": {"bar": "missed, with an error in a change of substrate of 0.63 eV, against a bar of 0.40 and 1.31 for predicting no change", "least_change_taken_as_resolved": "0.65 eV"}, "hole barrier": {"bar": "missed, with an error in a change of substrate of 0.80 eV, against a bar of 0.40 and 1.71 for predicting no change", "least_change_taken_as_resolved": "0.8 eV"}}, "failed": {"a barrier's change between two metals on one substrate": "an error of 0.44 eV, against a bar of 0.40 and 0.38 for predicting no change", "work of separation": "an error in a change of 1.04 J/m², against a bar of 0.45 and 0.54 for predicting no change"}}, "known_limit": "Against measurements of liquid metals on crystals with a gap, this method's works of separation did worse than predicting no change. They are those of ideal, clean faces, and can be many times the measured ones, above all on diamond, SiC and nitrides.", "warnings": ["r²SCAN often makes a magnetic metal's moments too large, as it may MnPd's.", "In real PrSF, 4f levels can lie inside this gap, which may then be narrower, and neither code has them.", "Nothing tests how far the two crystals would react in time, or whether this interface could be grown. Other faces, endings or oxygen contents can give very different values."], "caution": "Some of these results are doubtful; see the notes after them.", "substrate": {"formula": "PrSF", "space_group": "P4/nmm", "lattice_lengths_A": [3.972, 3.972, 6.928], "face": "(001)", "cells_in_the_ending": 1, "outer_planes_before_relaxing": "S, Pr at 0.8 Å, F₂ at 2.4 Å", "on_the_relaxed_bare_face": "each element's outermost atom lies at a depth of 0.0 Å for S, 0.9 Å for Pr and 2.5 Å for F", "hse06_gap_eV": 2.08, "r2scan_rvv10_gap_without_spin_orbit_coupling_eV": 1.66, "spin_orbit_coupling_included": true, "bare_ionisation_energy_eV": 6.91, "bare_electron_affinity_eV": 4.83}, "film": {"formula": "MnPd", "space_group": "P4/mmm", "lattice_lengths_A": [2.842, 2.842, 3.6], "face": "(001)", "cells_in_the_ending": 1, "outer_planes_before_relaxing": "Pd₂, Mn₂ at 1.8 Å", "on_the_relaxed_bare_face": "each element's outermost atom lies at a depth of 0.0 Å for Pd and 1.7 Å for Mn", "note": "The lattice lengths are the unstrained crystal's, and the bare levels the strained film's.", "bare_work_function_eV": 4.64}, "fit": "1 cell of MnPd(001) on 1 of PrSF(001), with [1-10] along [100], in 15.8 Å² and 34 atoms; the film is strained by −1.2% and −1.2% in the plane and +1.3% along its normal", "values": {"electron_barrier_eV": 0.02, "hole_barrier_eV": 2.06, "work_of_separation_J_per_m2": 1.51, "shortest_distance_across_A": 2.54, "interface_dipole_eV": -0.21}, "standard_errors": {"electron_barrier_eV": 0.2, "hole_barrier_eV": 0.2, "interface_dipole_eV": 0.2}, "definitions": {"electron_barrier_eV": "The substrate's conduction edge less the Fermi level.", "hole_barrier_eV": "The Fermi level less the substrate's valence edge.", "work_of_separation_J_per_m2": "The energy to part the interface into two relaxed slabs, with the film still strained.", "shortest_distance_across_A": "The shortest distance between an atom of the substrate and one of the film.", "interface_dipole_eV": "How far joining raises the film's levels against the substrate's, from where a common vacuum level puts them.", "standard_errors": "Rough allowances for tied endings, a field in a slab, charge in r²SCAN's bands or a semimetal's gap on the k-mesh. They aren't statistical, and leave out the method's own error."}, "search": ["the learned potential PET-MAD, with D3's dispersion, relaxed 32 placings of 2 pairs of endings, and has a work of separation of 1.45 J/m² for this one", "PrSF ends, before relaxing and in one cell of its face, in S, Pr at 0.8 Å, F₂ at 2.4 Å", "MnPd ends, before relaxing and in one cell of its face, in Pd₂, Mn₂ at 1.8 Å", "the potential has no spin, and was given La in place of Pr and V in place of Mn", "in the search, magnetic MnPd kept its bulk's structure throughout"], "other_endings": ["in the same functional, on the earlier build, with MnPd ending in Mn₂, Pd₂ at 1.8 Å, which ranks 0.41 J/m² behind: electron barrier −0.28 eV, hole barrier 2.35 eV, dipole −0.09 eV and work of separation 1.21 J/m², with a bare work function of 4.48 eV for MnPd and Mn–S nearest across (its joined cell's furthest atom, of S, moved 0.16 Å; less sure, for charge in r²SCAN's own bands and a negative barrier)"], "bonding": "shortest distance across 2.54 Å (Pd–S, the film's atom first); contacts within 1.17 times their covalent radii and 0.7 Å of both atoms' shortest: Pd–S 12.7 per nm² at 2.54–2.56 Å", "magnetism": ["bulk MnPd is antiferromagnetic, with 4.1 µB on Mn, which came lowest from 6 collinear starts in VASP's r²SCAN before it was relaxed, by 89 meV for each magnetic atom; longer and non-collinear orders weren't tried, and the real crystal's may differ", "in our DFT code, by Hirshfeld's partition and not in VASP's spheres, its magnetic atoms nearest the interface have 4.0 µB on Mn, against 4.0 µB on Mn at the bare face; inside the slab they have 4.0 µB on Mn", "MnPd's cells are counted as magnetic ones, and its slab's moments needn't cancel", "with spins started as in the bulk, the joined cell has −0.2 µB, and its parts 0.0"], "moments_of_the_structures_atoms_bohr_magnetons": [-0.0, -0.0, -0.0, -0.0, -0.0, -0.0, -0.0, -0.0, -0.0, -0.0, -0.0, -0.0, -0.0, -0.0, -0.0, -0.0, -0.03, -0.02, 4.34, -4.34, -0.0, -0.0, 4.02, -4.02, -0.0, -0.0, 4.01, -4.02, -0.01, -0.01, 3.97, -4.03, -0.04, -0.04], "structure": {"cell_A": [[3.972, 0.0, 0.0], [0.0, 3.972, 0.0], [0.0, 0.0, 48.0]], "symbols": "S Pr F F Pr S S Pr F F Pr S S Pr F F Pr S Mn Mn Pd Pd Mn Mn Pd Pd Mn Mn Pd Pd Mn Mn Pd Pd", "substrate_atoms": 18, "positions_from_the_learned_potential_A": [[1.99, 3.97, 7.05], [0.01, 1.98, 7.98], [0.01, 3.97, 9.62], [1.99, 1.98, 9.62], [1.99, 3.97, 11.25], [0.0, 1.99, 12.12], [1.99, 0.0, 14.19], [0.0, 1.99, 15.04], [0.0, 0.0, 16.62], [1.99, 1.99, 16.62], [1.99, 0.0, 18.2], [0.0, 1.99, 19.04], [1.99, 0.0, 21.12], [0.0, 1.98, 21.95], [0.0, 3.96, 23.63], [1.98, 1.98, 23.62], [1.99, 0.0, 25.2], [3.96, 1.97, 26.11], [0.71, 2.65, 40.95], [2.7, 0.66, 40.95], [0.71, 0.66, 39.13], [2.7, 2.65, 39.13], [0.71, 2.65, 37.31], [2.7, 0.66, 37.31], [0.71, 0.66, 35.48], [2.7, 2.65, 35.48], [0.71, 2.65, 33.66], [2.7, 0.66, 33.66], [0.71, 0.66, 31.84], [2.7, 2.65, 31.84], [0.71, 2.65, 30.02], [2.7, 0.66, 30.02], [0.71, 0.66, 28.19], [2.7, 2.65, 28.19]], "relaxed_positions_A": [[1.99, 3.97, 7.05], [0.01, 1.98, 7.98], [0.01, 3.97, 9.62], [1.99, 1.98, 9.62], [1.99, 3.97, 11.25], [0.0, 1.99, 12.12], [1.99, 0.0, 14.19], [0.0, 1.99, 15.04], [0.0, 0.0, 16.62], [1.99, 1.99, 16.62], [1.99, 0.0, 18.2], [0.0, 1.99, 19.04], [1.99, 0.0, 21.12], [-0.0, 1.98, 21.99], [0.0, 3.96, 23.58], [1.98, 1.98, 23.58], [1.98, -0.02, 25.18], [3.95, 1.95, 26.04], [0.72, 2.66, 40.88], [2.71, 0.67, 40.88], [0.72, 0.67, 39.06], [2.71, 2.66, 39.06], [0.72, 2.66, 37.24], [2.71, 0.67, 37.24], [0.72, 0.67, 35.42], [2.71, 2.66, 35.42], [0.72, 2.66, 33.59], [2.71, 0.67, 33.59], [0.71, 0.68, 31.79], [2.71, 2.65, 31.79], [0.74, 2.68, 29.9], [2.69, 0.66, 29.91], [0.72, 0.68, 28.14], [2.71, 2.66, 28.14]], "largest_force_eV_per_A": 0.051}, "notes_on_the_results": {"warnings": ["The Fermi level has reached r²SCAN's own conduction band, whose carriers hold it back, so the barriers are less sure. The edges are read just behind the relaxed atoms.", "The 4f electrons of Pr are held in the core, as for a trivalent atom. The earlier build, which ran the first search's pairs and any first HSE06 run, had pslibrary's PAW files with an added f projector that was set by agreement with VASP.", "The comparison with measurements was made on an earlier build than this pair's runs, and wasn't repeated on theirs."]}, "run_times": ["structure search with the learned potential PET-MAD and D3 (34 atoms): 112 s on 16 vCPUs (Intel Xeon).", "r²SCAN+rVV10 potentials and edges of a bulk crystal in our DFT code (6 atoms): 6 s on 16 vCPUs (Intel Xeon).", "HSE06 band edges of a bulk crystal in our DFT code (6 atoms): 21 s on 16 vCPUs (Intel Xeon).", "r²SCAN+rVV10 relaxation of a slab in our DFT code, 3 runs (16 to 34 atoms): 22 to 327 s each on 16 vCPUs (AMD EPYC, Intel Xeon).", "r²SCAN+rVV10 single point of a slab in our DFT code, 3 runs (16 to 34 atoms): 11 to 262 s each on 16 vCPUs (AMD EPYC, Intel Xeon).", "r²SCAN+rVV10 single point of a slab, with spin, in our DFT code, 2 runs (34 atoms): 97 to 333 s each on 16 vCPUs (AMD EPYC, Intel Xeon).", "r²SCAN+rVV10 single point of a slab in our DFT code (18 atoms): 21 s on 8 vCPUs (AMD EPYC).", "r²SCAN+rVV10 single point of a slab, with spin, in our DFT code, 2 runs (16 atoms): 48 to 133 s each on 8 vCPUs (AMD EPYC, Intel Xeon).", "potentials and band edges of a bulk crystal in our DFT code, in r²SCAN+rVV10 (6 atoms): 4 s on 16 vCPUs (AMD EPYC).", "r²SCAN+rVV10 relaxation of a slab in our DFT code (34 atoms): 117 s on 16 vCPUs (AMD EPYC).", "r²SCAN+rVV10 relaxation of a slab in our DFT code (16 atoms): 90 s on 8 vCPUs (Intel Xeon).", "energies of bare slabs, with their faces cut and relaxed, in the learned potential PET-MAD with D3 (16 atoms): 12 s on 4 vCPUs (Intel Xeon).", "HSE06 band edges of PrSF, at listed points and over the zone, in our DFT code (6 atoms): 8 s on 16 vCPUs (Intel Xeon)."]}